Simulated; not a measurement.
{"series": "Ordered monolayers: R = octadecyl; bare Re(0001); 3.81 molecules per nm²", "what_changes": "the head", "about": "These values are gathered from the members' own records, and the series may have further members that aren't given here. A pair of members is compared in the methods that have both. The methods disagree on it if two put it in opposite orders, each by more than any stated margin, and it's otherwise too close to tell if one is within that margin. Signs are counted likewise. A percentage is null where the mean size is within the margin. Agreement between methods doesn't show that they're right.", "quantities": [{"quantity": "the energy of the equation, per molecule, in eV", "methods_and_checks": ["Plane-wave PAW DFT in VASP 6.6.1, at 0 K with no vibrations. rev-vdW-DF2 relaxed the structures, and r²SCAN+rVV10, optB88-vdW and BEEF-vdW are single points on those. These calculations missed our marks against measured monolayers, as their changes of work function are off by 69 to 87%, mostly too negative, and their energies are unchecked. A second, harder search of 55 random layers found a packing over 0.1 eV lower for 3 of them, by up to 0.3 eV (16%). It moved their changes of work function, which depend strongly on the packing, by about 0.14 eV (12%) on average, and by up to 1.6 eV."], "members": [{"member": "R–COOH → RCOO* + ½ H₂", "rev-vdW-DF2": -2.89, "r²SCAN+rVV10": -3.03, "optB88-vdW": -3.58, "BEEF-vdW": -2.37}, {"member": "R–NH₂ → RNH₂*", "rev-vdW-DF2": -2.56, "r²SCAN+rVV10": -2.69, "optB88-vdW": -3.14, "BEEF-vdW": -1.87}, {"member": "R–PO(OH)₂ → RPO₃H* + ½ H₂", "rev-vdW-DF2": -3.68, "r²SCAN+rVV10": -3.92, "optB88-vdW": -4.34, "BEEF-vdW": -2.98}, {"member": "R–SH → RS* + ½ H₂", "rev-vdW-DF2": -3.55, "r²SCAN+rVV10": -3.73, "optB88-vdW": -4.04, "BEEF-vdW": -2.97}], "agreement": {"margin": 0.1, "all methods": {"on_each_member's_sign": {"agree": 4, "disagree": 0}, "on_each_pair's_order": {"agree": 5, "disagree": 0, "too_close_to_tell": 1}}, "r²SCAN+rVV10 against rev-vdW-DF2": {"on_each_member's_sign": {"agree": 4, "disagree": 0}, "on_each_pair's_order": {"agree": 6, "disagree": 0}, "mean_difference": -0.172, "mean_absolute_difference_as_percent_of_the_mean_size": 5.4, "mean_absolute_difference_in_changes_between_members_as_percent_of_their_mean_size": 9.2}, "optB88-vdW against rev-vdW-DF2": {"on_each_member's_sign": {"agree": 4, "disagree": 0}, "on_each_pair's_order": {"agree": 6, "disagree": 0}, "mean_difference": -0.605, "mean_absolute_difference_as_percent_of_the_mean_size": 19.1, "mean_absolute_difference_in_changes_between_members_as_percent_of_their_mean_size": 16.9}, "BEEF-vdW against rev-vdW-DF2": {"on_each_member's_sign": {"agree": 4, "disagree": 0}, "on_each_pair's_order": {"agree": 5, "disagree": 0, "too_close_to_tell": 1}, "mean_difference": 0.622, "mean_absolute_difference_as_percent_of_the_mean_size": 19.6, "mean_absolute_difference_in_changes_between_members_as_percent_of_their_mean_size": 16.2}}}, {"quantity": "the change of work function, in eV", "methods_and_checks": ["Plane-wave PAW DFT in VASP 6.6.1, at 0 K with no vibrations. rev-vdW-DF2 relaxed the structures, and r²SCAN+rVV10, optB88-vdW and BEEF-vdW are single points on those. These calculations missed our marks against measured monolayers, as their changes of work function are off by 69 to 87%, mostly too negative, and their energies are unchecked. A second, harder search of 55 random layers found a packing over 0.1 eV lower for 3 of them, by up to 0.3 eV (16%). It moved their changes of work function, which depend strongly on the packing, by about 0.14 eV (12%) on average, and by up to 1.6 eV."], "members": [{"member": "R–COOH → RCOO* + ½ H₂", "rev-vdW-DF2": -1.72, "r²SCAN+rVV10": -1.83, "optB88-vdW": -1.66, "BEEF-vdW": -1.6}, {"member": "R–NH₂ → RNH₂*", "rev-vdW-DF2": -2.65, "r²SCAN+rVV10": -2.75, "optB88-vdW": -2.64, "BEEF-vdW": -2.61}, {"member": "R–PO(OH)₂ → RPO₃H* + ½ H₂", "rev-vdW-DF2": -2.48, "r²SCAN+rVV10": -2.53, "optB88-vdW": -2.43, "BEEF-vdW": -2.33}, {"member": "R–SH → RS* + ½ H₂", "rev-vdW-DF2": -1.9, "r²SCAN+rVV10": -1.96, "optB88-vdW": -1.84, "BEEF-vdW": -1.77}], "agreement": {"margin": 0.3, "all methods": {"on_each_member's_sign": {"agree": 4, "disagree": 0}, "on_each_pair's_order": {"agree": 4, "disagree": 0, "too_close_to_tell": 2}}, "r²SCAN+rVV10 against rev-vdW-DF2": {"on_each_member's_sign": {"agree": 4, "disagree": 0}, "on_each_pair's_order": {"agree": 4, "disagree": 0, "too_close_to_tell": 2}, "mean_difference": -0.08, "mean_absolute_difference_as_percent_of_the_mean_size": 3.7, "mean_absolute_difference_in_changes_between_members_as_percent_of_their_mean_size": 6.5}, "optB88-vdW against rev-vdW-DF2": {"on_each_member's_sign": {"agree": 4, "disagree": 0}, "on_each_pair's_order": {"agree": 4, "disagree": 0, "too_close_to_tell": 2}, "mean_difference": 0.045, "mean_absolute_difference_as_percent_of_the_mean_size": 2.1, "mean_absolute_difference_in_changes_between_members_as_percent_of_their_mean_size": 4.7}, "BEEF-vdW against rev-vdW-DF2": {"on_each_member's_sign": {"agree": 4, "disagree": 0}, "on_each_pair's_order": {"agree": 4, "disagree": 0, "too_close_to_tell": 2}, "mean_difference": 0.11, "mean_absolute_difference_as_percent_of_the_mean_size": 5.0, "mean_absolute_difference_in_changes_between_members_as_percent_of_their_mean_size": 10.1}}}]}